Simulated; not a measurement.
{"material": "P2₁/m Pt₆Si₅(001) on Imma Zn₂SnO₄(101) [spinel (111)]", "family": "metals on semiconductors and insulators", "design": {"substrate": "Zn2SnO4", "film": "Pt6Si5", "fit": 1}, "method": "One abrupt interface between two stoichiometric slabs in vacuum, at 0 K, with the film strained to the substrate. Indices are on the axes of each space group's standard setting. Each crystal was relaxed beforehand in r²SCAN+rVV10 in VASP. The learned potential PET-MAD ranked its faces and endings, and with D3 chose the arrangement, and but for magnetic metals and some other magnets set the film's thinning and inner displacements and each slab's far face, which DFT holds as they are. r²SCAN+rVV10 in our DFT code (PAW, 480 eV, dipole correction) relaxed up to 6 Å on each side of the interface, and the same atoms of each slab alone, for up to three pairs of endings. The values are those of the pair with the highest work of separation less the cost of its two cuts, which is the potential's less what the bare slabs gain in DFT. Band edges are those of the unstrained bulk crystals in HSE06, plus any spin–orbit shift from r²SCAN in VASP, lined up by the atoms' potentials in each slab's middle, and followed to the interface along any field there.", "check_against_measurements": {"summary": "The barriers were compared with published measurements on 249 pairs, whatever face was measured and with a pair's two barriers related by its measured gap, and were 0.45 eV off for electrons and 0.53 for holes (root mean square), with the largest misses on wide gaps. Their differences between two substrates under one metal beat predicting none, though for electrons only narrowly without the gaps of over 5 eV, but those between two metals on one substrate didn't: they were 0.44 eV off against 0.38, though 70% of those measured at 0.2 eV or more had the right sign. The works were compared with those of 62 pairs, mostly from liquid drops on ceramics or glass and then raised by 28% (the median by which the solid metals' calculated surface energies exceed their liquids' measured surface tensions), and were 0.76 J/m² too high on average, most of all on nitrides, SiC and diamond, and their differences were worse than predicting none (1.04 against 0.54 J/m²). The dipole is unchecked. Where two metals' barriers were calculated to differ by 0.65 eV or more, the measured difference was typically a third of that, so a ranking of metals is the calculation's, and may not hold in real contacts. The 25 electron barriers that were calculated at 0.6 eV or less, with 1.5 eV or more for holes, were 0.5 eV too low on average. About a fifth of the library was added after this comparison: most of its magnets, ordered alloys and semimetals, every crystal of over 24 atoms, and those with Pr, Nd or a noble gas. Eleven electron barriers with those metals, seven of them Cr's, were then 0.77 eV off, or 0.43 without Cr on BN, which was 2.2 eV too low. Three more were stopped unfinished.", "properties": {"electron barrier": {"bar": "missed, with an error in a change of substrate of 0.63 eV, against a bar of 0.40 and 1.31 for predicting no change", "least_change_taken_as_resolved": "0.65 eV"}, "hole barrier": {"bar": "missed, with an error in a change of substrate of 0.80 eV, against a bar of 0.40 and 1.71 for predicting no change", "least_change_taken_as_resolved": "0.8 eV"}}, "failed": {"a barrier's change between two metals on one substrate": "an error of 0.44 eV, against a bar of 0.40 and 0.38 for predicting no change", "work of separation": "an error in a change of 1.04 J/m², against a bar of 0.45 and 0.54 for predicting no change"}}, "known_limit": "Against measurements of liquid metals on crystals with a gap, this method's works of separation did worse than predicting no change. They are those of ideal, clean faces, and can be many times the measured ones, above all on diamond, SiC and nitrides. Our DFT code often warns that a k-mesh, which is shifted off Γ, lacks the crystal's symmetry. For 107 bulk crystals with that warning, the HSE06 gaps were within 0.1 eV of VASP's. Its effect on the slabs is untested.", "warnings": ["Zn₂SnO₄ is a small ordered cell, which stands for a crystal whose mixed atoms are usually disordered. Its gap and band edges may differ from a random one's by a few tenths of an eV.", "Nothing tests how far the two crystals would react in time, or whether this interface could be grown. Other faces, endings or oxygen contents can give very different values."], "caution": "Some of these results are doubtful; see the notes after them.", "substrate": {"formula": "Zn2SnO4", "space_group": "Imma", "lattice_lengths_A": [5.984, 6.236, 8.66], "face": "(101)", "cells_in_the_ending": 2, "outer_planes_before_relaxing": "Zn, Zn₂ at 0.7 Å, O₈ at 1.3 Å, Zn₂Sn₄ at 2.5 Å", "on_the_relaxed_bare_face": "each element's outermost atom lies at a depth of 0.0 Å for Zn, 0.9 Å for O and 2.1 Å for Sn", "hse06_gap_eV": 2.82, "r2scan_rvv10_gap_without_spin_orbit_coupling_eV": 1.53, "spin_orbit_coupling_included": true, "bare_ionisation_energy_eV": 6.17, "bare_electron_affinity_eV": 3.35}, "film": {"formula": "Pt6Si5", "space_group": "P2_1/m", "lattice_lengths_A": [6.174, 3.518, 15.455], "face": "(001)", "cells_in_the_ending": 1, "outer_planes_before_relaxing": "PtSi, Pt at 0.4 Å, Pt at 2.0 Å, PtSi at 2.3 Å", "on_the_relaxed_bare_face": "each element's outermost atom lies at a depth of 0.0 Å for Si and 0.1 Å for Pt", "note": "The lattice lengths are the unstrained crystal's, and the bare levels the strained film's.", "bare_work_function_eV": 5.19}, "fit": "3 cells of Pt₆Si₅(001) on 2 of Zn₂SnO₄(101), with [100] along [1-1-1], in 65.6 Å² and 206 atoms; the film is strained by +2.1% and −1.3% in the plane and −0.1% along its normal", "values": {"electron_barrier_eV": 0.32, "hole_barrier_eV": 2.5, "work_of_separation_J_per_m2": 1.97, "shortest_distance_across_A": 1.68, "interface_dipole_eV": 1.52}, "standard_errors": {"work_of_separation_J_per_m2": 0.04, "electron_barrier_eV": 0.26, "hole_barrier_eV": 0.26, "interface_dipole_eV": 0.27, "shortest_distance_across_A": 0.03}, "definitions": {"electron_barrier_eV": "The substrate's conduction edge less the Fermi level.", "hole_barrier_eV": "The Fermi level less the substrate's valence edge.", "work_of_separation_J_per_m2": "The energy to part the interface into two relaxed slabs, with the film still strained.", "shortest_distance_across_A": "The shortest distance between an atom of the substrate and one of the film.", "interface_dipole_eV": "How far joining raises the film's levels against the substrate's, from where a common vacuum level puts them.", "standard_errors": "Rough allowances for tied endings, a field in a slab, charge in r²SCAN's bands or a semimetal's gap on the k-mesh. They aren't statistical, and leave out the method's own error."}, "search": ["the learned potential PET-MAD, with D3's dispersion, relaxed 48 placings of 3 pairs of endings, and has a work of separation of 1.98 J/m² for this one", "Zn₂SnO₄(101) is made neutral by a partly filled outer plane, and ends, before relaxing and in 2 cells of its face, in Zn, Zn₂ at 0.7 Å, O₈ at 1.3 Å, Zn₂Sn₄ at 2.5 Å", "Pt₆Si₅ ends, before relaxing and in one cell of its face, in PtSi, Pt at 0.4 Å, Pt at 2.0 Å, PtSi at 2.3 Å", "Zn₂SnO₄'s indices are on its ordered cell's axes, and its (101) is the (111) face of its parent spinel"], "other_endings": ["in the same DFT with Pt₆Si₅ ending in Si, PtSi at 0.8 Å, Pt₂ at 2.5 Å, which ranks 0.03 J/m² behind: electron barrier −0.01 eV, hole barrier 2.83 eV, dipole +1.87 eV and work of separation 1.90 J/m², with a bare work function of 5.22 eV for Pt₆Si₅ and Si–O nearest across (its joined cell's furthest atom, of Si, moved 1.94 Å; less sure, for charge in r²SCAN's own bands, a negative barrier, a rearranged joined cell, a rearranged bare slab and the start of a reaction or of mixing)", "in the same DFT with Pt₆Si₅ ending in Pt, PtSi at 0.4 Å, Si at 1.7 Å, PtSi at 2.6 Å, which ranks 0.29 J/m² behind: electron barrier 0.72 eV, hole barrier 2.10 eV, dipole +1.11 eV and work of separation 1.53 J/m², with a bare work function of 5.18 eV for Pt₆Si₅ and Si–O nearest across (its joined cell's furthest atom, of Si, moved 0.97 Å)", "another pair of endings ties with the first, in this ranking or in the potential's alone, so its values could have come first"], "bonding": "shortest distance across 1.68 Å (Si–O, the film's atom first); contacts within 1.17 times their covalent radii and 0.7 Å of both atoms' shortest: Si–O 3.0 per nm² at 1.68–1.74 Å, Si–Zn 1.5 per nm² at 2.50 Å, Pt–Zn 10.7 per nm² at 2.55–2.73 Å", "structure": {"cell_A": [[-2.939, 5.365, 0.0], [-9.296, -5.365, 0.0], [0.0, 0.0, 53.76]], "symbols": "Zn Zn Zn O O O O O O O O Zn Sn Sn Zn Sn Sn O O O O O O O O Zn Zn Zn Zn Zn Zn O O O O O O O O Zn Sn Sn Zn Sn Sn O O O O O O O O Zn Zn Zn Zn Zn Zn O O O O O O O O Zn Sn Sn Zn Sn Sn O O O O O O O O Zn Zn Zn Zn Zn Zn O O O O O O O O Zn Sn Sn Zn Sn Sn O O O O O O O O Zn Zn Zn Zn Zn Zn O O O O O O O O Zn Sn Sn Zn Sn Sn O O O O O O O O Zn Zn Zn Si Pt Si Pt Pt Si Si Pt Pt Si Si Pt Pt Si Pt Si Pt Si Pt Pt Si Pt Si Pt Si Pt Pt Si Si Pt Pt Si Si Pt Pt Si Pt Si Pt Si Pt Pt Si Pt Si Pt Si Pt Pt Si Si Pt Pt Si Si Pt Pt Si Pt Si Pt Si Pt Pt Si Pt", "substrate_atoms": 140, "positions_from_the_learned_potential_A": [[-8.64, -0.34, 7.15], [-8.95, -3.84, 7.98], [-5.72, 1.66, 7.96], [-1.22, 0.62, 8.21], [-8.89, -1.94, 8.07], [-7.39, 0.72, 8.03], [-5.74, 3.48, 8.15], [-10.18, 0.59, 8.04], [-4.17, 0.65, 8.17], [-2.55, 3.33, 8.24], [-5.85, -1.99, 8.3], [-7.27, -1.12, 9.49], [-8.78, 1.63, 9.32], [-10.42, -1.15, 9.34], [-4.16, 4.21, 9.13], [-2.67, 1.54, 9.25], [-4.25, -1.08, 9.24], [-8.86, -0.19, 10.38], [-2.79, -0.18, 10.45], [-10.46, -2.86, 10.49], [-7.3, 2.49, 10.48], [-7.28, -2.9, 10.51], [-11.84, -0.32, 10.5], [-4.04, 2.52, 10.46], [-5.73, -0.32, 10.52], [-8.88, -3.86, 11.13], [-5.61, 1.56, 11.09], [-5.78, -1.98, 11.78], [-2.7, 3.38, 11.74], [-8.97, -0.12, 12.47], [-2.85, -0.12, 12.47], [-10.57, -1.11, 13.08], [-8.87, 1.76, 13.08], [-4.45, -1.11, 13.08], [-2.76, 1.76, 13.08], [-7.32, -1.1, 13.08], [-4.14, 4.26, 13.08], [-8.91, -3.78, 13.09], [-5.74, 1.59, 13.09], [-7.31, 2.52, 14.23], [-5.84, -0.16, 14.23], [-7.43, -2.85, 14.23], [-10.49, -2.85, 14.23], [-11.96, -0.16, 14.23], [-4.25, 2.52, 14.23], [-5.95, -1.91, 15.38], [-2.77, 3.45, 15.38], [-10.48, 0.78, 15.39], [-4.37, 0.78, 15.39], [-7.23, 0.78, 15.39], [-8.93, -2.08, 15.39], [-1.11, 0.78, 15.39], [-5.75, 3.28, 15.39], [-8.84, -0.2, 16.0], [-2.72, -0.2, 16.0], [-5.85, 1.65, 16.7], [-9.03, -3.71, 16.7], [-6.04, -1.86, 17.39], [-2.86, 3.51, 17.39], [-7.64, -2.84, 18.0], [-5.95, 0.02, 18.0], [-4.47, 2.52, 18.0], [-12.06, 0.02, 18.0], [-7.33, 2.53, 18.0], [-10.51, -2.84, 18.0], [-8.93, -0.15, 18.01], [-2.81, -0.15, 18.01], [-4.38, 0.79, 19.16], [-5.85, 3.47, 19.16], [-7.44, 0.79, 19.16], [-10.5, 0.79, 19.16], [-9.03, -1.9, 19.16], [-1.33, 0.79, 19.16], [-5.96, 1.72, 20.31], [-9.14, -3.65, 20.31], [-7.56, -0.96, 20.31], [-4.38, 4.41, 20.31], [-4.3, -0.95, 20.32], [-8.94, 1.55, 20.32], [-10.42, -0.95, 20.32], [-2.82, 1.55, 20.32], [-5.91, -1.94, 20.92], [-2.73, 3.43, 20.92], [-2.92, -0.08, 21.62], [-9.04, -0.08, 21.62], [-6.05, 1.77, 22.31], [-9.23, -3.59, 22.31], [-7.66, 0.79, 22.92], [-3.02, -1.71, 22.92], [-1.54, 0.79, 22.92], [-9.14, -1.71, 22.92], [-4.4, 0.8, 22.93], [-10.52, 0.8, 22.93], [-6.0, -1.88, 22.93], [-2.82, 3.48, 22.93], [-4.4, 4.42, 24.08], [-2.93, 1.73, 24.08], [-4.52, -0.95, 24.08], [-7.58, -0.95, 24.08], [-9.04, 1.73, 24.08], [-10.63, -0.95, 24.08], [-3.03, -0.02, 25.23], [-9.15, -0.02, 25.23], [-7.57, 2.67, 25.24], [-10.75, -2.69, 25.24], [-4.32, 2.68, 25.24], [-6.01, -0.18, 25.24], [-7.49, -2.69, 25.24], [-12.13, -0.18, 25.24], [-5.91, 1.7, 25.75], [-9.11, -3.68, 25.87], [-2.89, 3.56, 26.54], [-6.16, -1.8, 26.5], [-3.07, -0.02, 27.21], [-9.28, 0.05, 27.24], [-4.77, -0.92, 27.81], [-2.97, 1.84, 27.8], [-10.79, -1.01, 27.86], [-6.22, -3.4, 27.82], [-4.35, 4.43, 27.83], [-7.64, -0.97, 27.93], [-5.97, 1.75, 27.75], [-9.21, -3.64, 27.95], [-1.49, 2.56, 29.06], [-12.15, -0.09, 29.1], [-4.44, 2.66, 28.93], [-7.5, 2.69, 28.73], [-6.15, 0.06, 28.94], [-7.71, -2.72, 29.05], [-2.97, 3.49, 30.08], [-6.35, -1.52, 30.33], [-4.7, 0.95, 30.11], [-10.61, 0.89, 30.06], [-1.38, 0.78, 30.27], [-6.02, 3.43, 29.95], [-7.52, 1.1, 30.03], [-9.17, -2.03, 30.38], [-3.1, -0.15, 30.67], [-9.04, 0.44, 31.11], [-6.26, 2.0, 31.35], [-6.85, -3.85, 46.61], [-7.43, 1.0, 46.02], [-8.07, -1.65, 46.01], [-6.82, -3.91, 44.24], [-6.43, -0.95, 44.32], [-7.5, 1.09, 43.47], [-7.6, -2.43, 42.57], [-9.45, 0.85, 41.6], [-6.71, -0.36, 41.54], [-5.63, -2.42, 40.58], [-8.64, -0.6, 39.72], [-6.81, -3.86, 38.9], [-6.38, -0.95, 38.82], [-8.1, 2.16, 37.29], [-8.77, -0.36, 37.23], [-6.44, -0.86, 36.41], [-5.51, -2.59, 35.03], [-9.31, 0.59, 34.99], [-8.15, -1.53, 34.84], [-7.4, 0.63, 33.19], [-6.3, -1.28, 32.05], [-7.23, -3.24, 32.89], [-3.75, -2.07, 46.61], [-4.33, 2.79, 46.02], [-4.97, 0.14, 46.01], [-3.72, -2.12, 44.24], [-3.33, 0.84, 44.32], [-4.4, 2.88, 43.47], [-4.51, -0.64, 42.57], [-6.35, 2.63, 41.6], [-3.61, 1.43, 41.54], [-2.53, -0.63, 40.58], [-5.54, 1.18, 39.72], [-3.72, -2.07, 38.9], [-3.29, 0.84, 38.82], [-4.96, 3.94, 37.26], [-5.67, 1.43, 37.23], [-3.31, 1.03, 36.41], [-2.34, -0.67, 35.04], [-6.15, 2.43, 34.93], [-5.07, 0.32, 34.82], [-4.5, 2.64, 33.19], [-3.17, 0.74, 33.03], [-4.11, -1.41, 32.88], [-0.65, -0.28, 46.61], [-10.53, -0.79, 46.02], [-1.87, 1.93, 46.01], [-0.62, -0.33, 44.24], [-9.53, -2.74, 44.32], [-10.6, -0.7, 43.47], [-1.41, 1.15, 42.57], [-3.25, 4.42, 41.6], [-9.81, -2.14, 41.54], [-8.73, -4.2, 40.58], [-2.44, 2.97, 39.72], [-0.62, -0.28, 38.9], [-9.48, -2.74, 38.82], [-11.21, 0.31, 37.22], [-2.55, 3.19, 37.28], [-9.61, -2.64, 36.4], [-8.76, -4.39, 35.0], [-3.09, 4.27, 34.1], [-2.03, 2.24, 34.68], [-10.27, -0.72, 33.16], [-9.23, -2.45, 31.99], [-0.84, 0.78, 32.47]], "relaxed_positions_A": [[-8.64, -0.34, 7.15], [-8.95, -3.84, 7.98], [-5.72, 1.66, 7.96], [-1.22, 0.62, 8.21], [-8.89, -1.94, 8.07], [-7.39, 0.72, 8.03], [-5.74, 3.48, 8.15], [-10.18, 0.59, 8.04], [-4.17, 0.65, 8.17], [-2.55, 3.33, 8.24], [-5.85, -1.99, 8.3], [-7.27, -1.12, 9.49], [-8.78, 1.63, 9.32], [-10.42, -1.15, 9.34], [-4.16, 4.21, 9.13], [-2.67, 1.54, 9.25], [-4.25, -1.08, 9.24], [-8.86, -0.19, 10.38], [-2.79, -0.18, 10.45], [-10.46, -2.86, 10.49], [-7.3, 2.49, 10.48], [-7.28, -2.9, 10.51], [-11.84, -0.32, 10.5], [-4.04, 2.52, 10.46], [-5.73, -0.32, 10.52], [-8.88, -3.86, 11.13], [-5.61, 1.56, 11.09], [-5.78, -1.98, 11.78], [-2.7, 3.38, 11.74], [-8.97, -0.12, 12.47], [-2.85, -0.12, 12.47], [-10.57, -1.11, 13.08], [-8.87, 1.76, 13.08], [-4.45, -1.11, 13.08], [-2.76, 1.76, 13.08], [-7.32, -1.1, 13.08], [-4.14, 4.26, 13.08], [-8.91, -3.78, 13.09], [-5.74, 1.59, 13.09], [-7.31, 2.52, 14.23], [-5.84, -0.16, 14.23], [-7.43, -2.85, 14.23], [-10.49, -2.85, 14.23], [-11.96, -0.16, 14.23], [-4.25, 2.52, 14.23], [-5.95, -1.91, 15.38], [-2.77, 3.45, 15.38], [-10.48, 0.78, 15.39], [-4.37, 0.78, 15.39], [-7.23, 0.78, 15.39], [-8.93, -2.08, 15.39], [-1.11, 0.78, 15.39], [-5.75, 3.28, 15.39], [-8.84, -0.2, 16.0], [-2.72, -0.2, 16.0], [-5.85, 1.65, 16.7], [-9.03, -3.71, 16.7], [-6.04, -1.86, 17.39], [-2.86, 3.51, 17.39], [-7.64, -2.84, 18.0], [-5.95, 0.02, 18.0], [-4.47, 2.52, 18.0], [-12.06, 0.02, 18.0], [-7.33, 2.53, 18.0], [-10.51, -2.84, 18.0], [-8.93, -0.15, 18.01], [-2.81, -0.15, 18.01], [-4.38, 0.79, 19.16], [-5.85, 3.47, 19.16], [-7.44, 0.79, 19.16], [-10.5, 0.79, 19.16], [-9.03, -1.9, 19.16], [-1.33, 0.79, 19.16], [-5.96, 1.72, 20.31], [-9.14, -3.65, 20.31], [-7.56, -0.96, 20.31], [-4.38, 4.41, 20.31], [-4.3, -0.95, 20.32], [-8.94, 1.55, 20.32], [-10.42, -0.95, 20.32], [-2.82, 1.55, 20.32], [-5.91, -1.94, 20.92], [-2.73, 3.43, 20.92], [-2.92, -0.08, 21.62], [-9.04, -0.08, 21.62], [-6.05, 1.77, 22.31], [-9.23, -3.59, 22.31], [-7.66, 0.79, 22.92], [-3.02, -1.71, 22.92], [-1.54, 0.79, 22.92], [-9.14, -1.71, 22.92], [-4.4, 0.8, 22.93], [-10.52, 0.8, 22.93], [-6.0, -1.88, 22.93], [-2.82, 3.48, 22.93], [-4.4, 4.42, 24.08], [-2.93, 1.73, 24.08], [-4.52, -0.95, 24.08], [-7.58, -0.95, 24.08], [-9.04, 1.73, 24.08], [-10.63, -0.95, 24.08], [-3.03, -0.02, 25.23], [-9.15, -0.02, 25.23], [-7.57, 2.67, 25.24], [-10.75, -2.69, 25.24], [-4.32, 2.68, 25.24], [-6.01, -0.18, 25.24], [-7.49, -2.69, 25.24], [-12.13, -0.18, 25.24], [-5.91, 1.7, 25.77], [-9.11, -3.68, 25.91], [-2.88, 3.55, 26.55], [-6.18, -1.8, 26.52], [-3.06, -0.03, 27.22], [-9.28, 0.05, 27.26], [-4.78, -0.92, 27.81], [-2.98, 1.83, 27.79], [-10.79, -1.01, 27.87], [-6.23, -3.39, 27.83], [-4.34, 4.42, 27.81], [-7.65, -0.98, 27.94], [-5.98, 1.74, 27.74], [-9.2, -3.64, 27.97], [-1.49, 2.52, 29.09], [-12.15, -0.1, 29.12], [-4.45, 2.65, 28.92], [-7.51, 2.69, 28.73], [-6.15, 0.06, 28.94], [-7.71, -2.72, 29.08], [-2.98, 3.48, 30.07], [-6.35, -1.53, 30.33], [-4.7, 0.95, 30.09], [-10.6, 0.87, 30.05], [-1.38, 0.76, 30.25], [-6.03, 3.42, 29.92], [-7.53, 1.1, 30.04], [-9.17, -2.04, 30.42], [-3.1, -0.18, 30.68], [-9.04, 0.4, 31.1], [-6.25, 2.02, 31.35], [-6.83, -3.8, 46.61], [-7.41, 1.06, 46.01], [-8.05, -1.59, 46.01], [-6.8, -3.85, 44.24], [-6.41, -0.89, 44.31], [-7.48, 1.15, 43.47], [-7.58, -2.37, 42.57], [-9.43, 0.9, 41.59], [-6.69, -0.3, 41.54], [-5.61, -2.36, 40.58], [-8.62, -0.55, 39.72], [-6.79, -3.8, 38.89], [-6.36, -0.89, 38.82], [-8.08, 2.21, 37.3], [-8.73, -0.34, 37.23], [-6.4, -0.85, 36.42], [-5.47, -2.57, 35.04], [-9.25, 0.6, 35.0], [-8.11, -1.52, 34.83], [-7.41, 0.61, 33.14], [-6.29, -1.27, 32.05], [-7.19, -3.24, 32.89], [-3.73, -2.01, 46.61], [-4.31, 2.84, 46.01], [-4.95, 0.2, 46.01], [-3.7, -2.06, 44.24], [-3.31, 0.9, 44.31], [-4.38, 2.94, 43.47], [-4.49, -0.58, 42.57], [-6.33, 2.69, 41.59], [-3.59, 1.49, 41.54], [-2.51, -0.57, 40.58], [-5.52, 1.24, 39.72], [-3.7, -2.01, 38.89], [-3.27, 0.89, 38.82], [-4.95, 4.01, 37.25], [-5.66, 1.45, 37.23], [-3.31, 1.1, 36.41], [-2.37, -0.59, 35.03], [-6.11, 2.5, 34.97], [-5.1, 0.37, 34.79], [-4.5, 2.71, 33.2], [-3.25, 0.76, 32.99], [-4.1, -1.42, 32.89], [-0.63, -0.22, 46.61], [-10.51, -0.73, 46.01], [-1.85, 1.98, 46.01], [-0.6, -0.27, 44.24], [-9.51, -2.68, 44.31], [-10.58, -0.64, 43.47], [-1.39, 1.21, 42.57], [-3.23, 4.48, 41.59], [-9.79, -2.09, 41.54], [-8.71, -4.15, 40.58], [-2.42, 3.03, 39.72], [-0.6, -0.22, 38.89], [-9.46, -2.68, 38.82], [-11.18, 0.4, 37.27], [-2.52, 3.24, 37.27], [-9.59, -2.61, 36.4], [-8.67, -4.33, 35.04], [-3.09, 4.33, 34.23], [-2.0, 2.3, 34.67], [-10.26, -0.72, 33.18], [-9.23, -2.49, 32.05], [-0.93, 0.77, 32.57]], "largest_force_eV_per_A": 0.02}, "notes_on_the_results": {"warnings": ["Zn₂SnO₄'s bare levels, and so the dipole, are those of its partly filled plane, and may be far from a real surface's. So may the line-up, where the crystals hardly bond.", "The Fermi level has reached r²SCAN's own conduction band, whose carriers hold it back, so the barriers are less sure. The edges are read just behind the relaxed atoms."]}, "run_times": ["structure search with the learned potential PET-MAD and D3 (206 atoms): 691 s on 16 vCPUs (AMD EPYC).", "r²SCAN+rVV10 potentials and edges of a bulk crystal in our DFT code (14 atoms): 10 s on 16 vCPUs (AMD EPYC).", "HSE06 band edges of a bulk crystal in our DFT code (14 atoms): 15 s on 16 vCPUs (AMD EPYC).", "r²SCAN+rVV10 relaxation of a slab in our DFT code, 7 runs (66 to 206 atoms): 72 to 1,578 s each on 16 vCPUs (AMD EPYC, Intel Xeon).", "r²SCAN+rVV10 single point of a slab in our DFT code, 3 runs (206 atoms): 353 to 531 s each on 60 vCPUs (Intel Xeon).", "r²SCAN+rVV10 single point of a slab in our DFT code, 4 runs (66 to 140 atoms): 93 to 297 s each on 16 vCPUs (Intel Xeon)."]}